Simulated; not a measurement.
{"formula": "MnTa4Se8", "space_group": "P6_3/mmc", "property": "magnetic ground state among collinear orders", "method": {"name": "r²SCAN", "program": "dft", "known_error": "On metals of V to Ni other than oxides and halides in our tests, it told rightly whether a magnet has a net moment or is an antiferromagnet in 82 of 96, made strong magnets' net moments 14% too large on average, and gave moments to 13 of 22 that have no magnetic order. Its competing phases and elements may have used any of our builds. Put on one zero, their energies agreed within 0.13 meV per atom in nine of ten, but about one magnetic run in fifty ended in another state."}, "notes": ["The moments are spins alone, and a site's is that within a sphere whose radius is about 0.4 of its atom's shortest bond.", "A label such as Ta1 counts that element's sites, in the structure's order.", "The values with spin–orbit coupling rest on a further run, with no atom moved and the spins started along c. All the others leave it out.", "Plain r²SCAN's moments in the antiferromagnetic metals that we tested were about right where the measured ones are large, but 1 to 2 μB too high where those are about 2 μB or less. Plain r²SCAN also gives moments, small or large, to many metals that have no magnetic order.", "Without a U, r²SCAN can turn an insulating sulfide or selenide with moments into a metal, as r²SCAN did GaV₄S₈ in our tests, though most such metals had no gap in HSE06 either."], "caution": "Some of these results are doubtful; see the notes after them.", "structure": {"cell": {"a": 6.962, "c": 13.177}, "sites": [["Mn", "2a", 0, 0, 0], ["Ta", "2b", 0, 0, 0.25], ["Ta", "6h", 0.4882, 0.9764, 0.25], ["Se", "4f", "1/3", "2/3", 0.117], ["Se", "12k", 0.1698, 0.3396, 0.6266]], "relaxed_in": "r²SCAN", "starting_structure": "a guess, made by putting other elements into another crystal's structure, and relaxing or resizing it with learned potentials"}, "values": {"magnetic_order": "antiferromagnetic", "kind_of_order_is_decided_in_this_method": false, "net_moment_μB_per_formula_unit": 0.0, "site_moments_μB": {"Mn": [4.23, -4.23], "Ta1": [0.09, -0.09]}, "with_spin_orbit": {"sizes_of_spin_moments_μB": {"Mn": 4.22}}, "without_it_on_the_same_k_points": {"sizes_of_spin_moments_μB": {"Mn": 4.23}}, "list_of_orders": [{"order": "the ground state's order (spins opposed in none of the Mn–Mn pairs at 6.59 Å and 2/3 at 6.96 Å)", "energy_meV_per_magnetic_atom": -3.8}, {"order": "spins opposed in half of the Mn–Mn pairs at 6.59 Å and 2/3 at 6.96 Å", "energy_meV_per_magnetic_atom": -1.8}, {"order": "parallel spins", "energy_meV_per_magnetic_atom": 0}, {"order": "spins opposed in all of the Mn–Mn pairs at 6.59 Å and 2/3 at 6.96 Å", "energy_meV_per_magnetic_atom": 2.1}]}, "ground_state": {"method": "r²SCAN", "program": "dft", "energy_above_hull_meV_per_atom": 0}, "notes_on_the_results": {"notes": ["By their coarse meshes of k-points, the list's energies can be several meV off.", "The magnetic order is undecided, since the lowest states are too close to rank with confidence. One of them has a net moment of 4.2 μB per formula unit, and the values are for another. Spins are parallel out to 6.59 Å, and opposed in 2/3 of the Mn–Mn pairs at 6.96 Å and in 2/3 at 9.58 Å. The spins form alternating (100) layers, 6.0 Å apart. With its spins parallel, the net moment is 4.20 μB per formula unit, which counts the spin outside the spheres too.", "This is the lowest state found from eight collinear starts. The list's distances and energies, per Mn, are from rougher runs with fewer k-points, on the structure relaxed from parallel spins. With the two compared states relaxed and with the full k-points, this state lies 1.8 meV per Mn below parallel spins. The list leaves out further states, from +5.3 up."]}}